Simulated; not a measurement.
{"series": "Core-level shifts of the host's atoms around a guest on a site of W in bulk 2H-WSe₂", "what_changes": "the guest and the charge, and with them at times the shape or the kind of site", "about": "These values are gathered from the members' own records, and the series may have further members that aren't given here. A pair of members is compared in the methods that have both. The methods disagree on it if two put it in opposite orders, each by more than any stated margin, and it's otherwise too close to tell if one is within that margin. Signs are counted likewise. A percentage is null where the mean size is within the margin. Agreement between methods doesn't show that they're right.", "quantities": [{"quantity": "the Se 3d shift of any Se that is bonded to H, or else of the defect's own Se, or else of the one whose bonds it changes most, or if our count of bonds finds none, of the one within 5.5 Å that has the largest initial-state shift, against its own site in the perfect crystal (or, if it's on none, the mean of the sites), in eV", "methods_and_checks": ["Each is a ΔSCF shift in VASP, with a whole core hole, on r²SCAN's structure in a cell of 120 sites, and is positive for a higher binding energy. A small v is a vacancy. This method missed its lab check: r²SCAN's shifts of hosts' atoms were a mean 56% off those measured for the same bonds at surfaces, at interfaces and in films, mostly too large at charged defects and too small at neutral ones, and its shifts of guests were 89% off. That of Si–H in silicon had the wrong sign, and no metal's line was checked."], "members": [{"member": "Mo_W(0)", "note": "The Se is on or near a site of its own, 2.5 Å from the nearest part of the defect, and has 1 Mo at 2.52 Å and 2 W at 2.52 Å.", "r²SCAN": -0.05, "HSE06": -0.05, "PBEsol": -0.04}, {"member": "Nb_W(-1)", "note": "The Se is on or near a site of its own, 2.6 Å from the nearest part of the defect, and has 2 W at 2.53 Å and 1 Nb at 2.56 Å.", "r²SCAN": -0.65, "HSE06": -0.66, "PBEsol": -0.61}, {"member": "Re_W(+1)", "note": "The Se is on or near a site of its own, 2.5 Å from the nearest part of the defect, and has 1 Re at 2.51 Å and 2 W at 2.52 Å.", "r²SCAN": 0.58, "HSE06": 0.59, "PBEsol": 0.56}, {"member": "Re_W(-1)", "note": "The Se is on or near a site of its own, 2.5 Å from the nearest part of the defect, and has 2 W at 2.52 to 2.56 Å and 1 Re at 2.55 Å.", "r²SCAN": -0.47, "HSE06": -0.54, "PBEsol": -0.39}, {"member": "Ta_W(-1)", "note": "The Se is on or near a site of its own, 2.6 Å from the nearest part of the defect, and has 2 W at 2.53 Å and 1 Ta at 2.56 Å.", "r²SCAN": -0.61, "HSE06": -0.62, "PBEsol": -0.58}, {"member": "Ti_W(-2)", "note": "The Se is on or near a site of its own, 2.5 Å from the nearest part of the defect, and has 1 Ti at 2.52 Å and 2 W at 2.53 Å.", "r²SCAN": -1.24, "HSE06": -1.27, "PBEsol": -1.18}], "agreement": {"margin": 0.1, "all methods": {"on_each_member's_sign": {"agree": 5, "disagree": 0, "too_close_to_tell": 1}, "on_each_pair's_order": {"agree": 13, "disagree": 0, "too_close_to_tell": 2}}, "HSE06 against r²SCAN": {"on_each_member's_sign": {"agree": 5, "disagree": 0, "too_close_to_tell": 1}, "on_each_pair's_order": {"agree": 13, "disagree": 0, "too_close_to_tell": 2}, "mean_difference": -0.0183, "mean_absolute_difference_as_percent_of_the_mean_size": 3.6, "mean_absolute_difference_in_changes_between_members_as_percent_of_their_mean_size": 4.4}, "PBEsol against r²SCAN": {"on_each_member's_sign": {"agree": 5, "disagree": 0, "too_close_to_tell": 1}, "on_each_pair's_order": {"agree": 14, "disagree": 0, "too_close_to_tell": 1}, "mean_difference": 0.0333, "mean_absolute_difference_as_percent_of_the_mean_size": 6.7, "mean_absolute_difference_in_changes_between_members_as_percent_of_their_mean_size": 6.0}}}, {"quantity": "the W 4f shift of the defect's own W, or else of the one whose bonds it changes most, or if our count of bonds finds none, of the one within 5.5 Å that has the largest initial-state shift, against its own site in the perfect crystal (or, if it's on none, the mean of the sites), in eV", "methods_and_checks": ["Each is a ΔSCF shift in VASP, with a whole core hole, on r²SCAN's structure in a cell of 120 sites, and is positive for a higher binding energy. A small v is a vacancy. This method missed its lab check: r²SCAN's shifts of hosts' atoms were a mean 56% off those measured for the same bonds at surfaces, at interfaces and in films, mostly too large at charged defects and too small at neutral ones, and its shifts of guests were 89% off. That of Si–H in silicon had the wrong sign, and no metal's line was checked."], "members": [{"member": "Mo_W(0)", "note": "The W is on or near a site of its own, 3.3 Å from the nearest part of the defect, and has 6 Se at 2.52 to 2.53 Å. It was chosen for its initial-state shift.", "r²SCAN": 0.01, "HSE06": 0.01, "PBEsol": 0.01}, {"member": "Nb_W(-1)", "note": "The W is on or near a site of its own, 3.3 Å from the nearest part of the defect, and has 6 Se at 2.52 to 2.53 Å. It was chosen for its initial-state shift.", "r²SCAN": -0.44, "HSE06": -0.46, "PBEsol": -0.42}, {"member": "Re_W(+1)", "note": "The W is on or near a site of its own, 3.3 Å from the nearest part of the defect, and has 6 Se at 2.52 to 2.53 Å. It was chosen for its initial-state shift.", "r²SCAN": 0.46, "HSE06": 0.47, "PBEsol": 0.43}, {"member": "Re_W(-1)", "note": "The W is on or near a site of its own, 3.6 Å from the nearest part of the defect, and has 6 Se at 2.51 to 2.56 Å. It was chosen for its initial-state shift.", "r²SCAN": -0.65, "HSE06": -0.73, "PBEsol": -0.56}, {"member": "Ta_W(-1)", "note": "The W is on or near a site of its own, 3.3 Å from the nearest part of the defect, and has 6 Se at 2.52 to 2.53 Å. It was chosen for its initial-state shift.", "r²SCAN": -0.45, "HSE06": -0.47, "PBEsol": -0.43}, {"member": "Ti_W(-2)", "note": "The W is on or near a site of its own, 3.3 Å from the nearest part of the defect, and has 6 Se at 2.52 to 2.53 Å. It was chosen for its initial-state shift.", "r²SCAN": -0.89, "HSE06": -0.92, "PBEsol": -0.85}, {"member": "Ti_W(0)", "note": "The W is on or near a site of its own, 3.3 Å from the nearest part of the defect, and has 6 Se at 2.51 to 2.53 Å. It was chosen for its initial-state shift. In the search for starts, another spin was too close to this closed shell to tell which is lower.", "r²SCAN": -0.25, "HSE06": -0.22, "PBEsol": -0.25}], "agreement": {"margin": 0.1, "all methods": {"on_each_member's_sign": {"agree": 6, "disagree": 0, "too_close_to_tell": 1}, "on_each_pair's_order": {"agree": 20, "disagree": 0, "too_close_to_tell": 1}}, "HSE06 against r²SCAN": {"on_each_member's_sign": {"agree": 6, "disagree": 0, "too_close_to_tell": 1}, "on_each_pair's_order": {"agree": 20, "disagree": 0, "too_close_to_tell": 1}, "mean_difference": -0.0157, "mean_absolute_difference_as_percent_of_the_mean_size": 6.0, "mean_absolute_difference_in_changes_between_members_as_percent_of_their_mean_size": 7.7}, "PBEsol against r²SCAN": {"on_each_member's_sign": {"agree": 6, "disagree": 0, "too_close_to_tell": 1}, "on_each_pair's_order": {"agree": 20, "disagree": 0, "too_close_to_tell": 1}, "mean_difference": 0.02, "mean_absolute_difference_as_percent_of_the_mean_size": 6.3, "mean_absolute_difference_in_changes_between_members_as_percent_of_their_mean_size": 8.3}}}]}